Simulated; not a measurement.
{"material": "Pm-3m Ni₃Si(110) on F-43m AlAs(110)", "family": "metals on semiconductors and insulators", "design": {"substrate": "AlAs", "film": "Ni3Si", "fit": 1}, "method": "One abrupt interface between two stoichiometric slabs in vacuum, at 0 K, with the film strained to the substrate. Indices are on the axes of each space group's standard setting. Each crystal was relaxed beforehand in r²SCAN+rVV10 in VASP. The learned potential PET-MAD ranked its faces and endings, and with D3 chose the arrangement, and but for magnetic metals and some other magnets set the film's thinning and inner displacements and each slab's far face, which DFT holds as they are. r²SCAN+rVV10 in our DFT code (PAW, 480 eV, dipole correction) relaxed up to 6 Å on each side of the interface, and the same atoms of each slab alone, for up to three pairs of endings. The values are those of the pair with the highest work of separation less the cost of its two cuts, which is the potential's less what the bare slabs gain in DFT. Band edges are those of the unstrained bulk crystals in HSE06, plus any spin–orbit shift from r²SCAN in VASP, lined up by the atoms' potentials in each slab's middle, and followed to the interface along any field there.", "check_against_measurements": {"summary": "The barriers were compared with published measurements on 249 pairs, whatever face was measured and with a pair's two barriers related by its measured gap, and were 0.45 eV off for electrons and 0.53 for holes (root mean square), with the largest misses on wide gaps. Their differences between two substrates under one metal beat predicting none, though for electrons only narrowly without the gaps of over 5 eV, but those between two metals on one substrate didn't: they were 0.44 eV off against 0.38, though 70% of those measured at 0.2 eV or more had the right sign. The works were compared with those of 62 pairs, mostly from liquid drops on ceramics or glass and then raised by 28% (the median by which the solid metals' calculated surface energies exceed their liquids' measured surface tensions), and were 0.76 J/m² too high on average, most of all on nitrides, SiC and diamond, and their differences were worse than predicting none (1.04 against 0.54 J/m²). The dipole is unchecked. Where two metals' barriers were calculated to differ by 0.65 eV or more, the measured difference was typically a third of that, so a ranking of metals is the calculation's, and may not hold in real contacts. The 25 electron barriers that were calculated at 0.6 eV or less, with 1.5 eV or more for holes, were 0.5 eV too low on average. About a fifth of the library was added after this comparison: most of its magnets, ordered alloys and semimetals, every crystal of over 24 atoms, and those with Pr, Nd or a noble gas. Eleven electron barriers with those metals, seven of them Cr's, were then 0.77 eV off, or 0.43 without Cr on BN, which was 2.2 eV too low. Three more were stopped unfinished.", "properties": {"electron barrier": {"bar": "missed, with an error in a change of substrate of 0.63 eV, against a bar of 0.40 and 1.31 for predicting no change", "least_change_taken_as_resolved": "0.65 eV"}, "hole barrier": {"bar": "missed, with an error in a change of substrate of 0.80 eV, against a bar of 0.40 and 1.71 for predicting no change", "least_change_taken_as_resolved": "0.8 eV"}}, "failed": {"a barrier's change between two metals on one substrate": "an error of 0.44 eV, against a bar of 0.40 and 0.38 for predicting no change", "work of separation": "an error in a change of 1.04 J/m², against a bar of 0.45 and 0.54 for predicting no change"}}, "known_limit": "Against measurements of liquid metals on crystals with a gap, this method's works of separation did worse than predicting no change. They are those of ideal, clean faces, and can be many times the measured ones, above all on diamond, SiC and nitrides. Our DFT code often warns that a k-mesh, which is shifted off Γ, lacks the crystal's symmetry. For 107 bulk crystals with that warning, the HSE06 gaps were within 0.1 eV of VASP's. Its effect on the slabs is untested.", "warnings": ["Nothing tests how far the two crystals would react in time, or whether this interface could be grown. Other faces, endings or oxygen contents can give very different values."], "caution": "Some of these results are doubtful; see the notes after them.", "substrate": {"formula": "AlAs", "space_group": "F-43m", "lattice_lengths_A": [5.667, 5.667, 5.667], "face": "(110)", "cells_in_the_ending": 1, "outer_planes_before_relaxing": "AlAs, AlAs at 2.0 Å", "on_the_relaxed_bare_face": "each element's outermost atom lies at a depth of 0.0 Å for As and 0.7 Å for Al", "hse06_gap_eV": 1.98, "r2scan_rvv10_gap_without_spin_orbit_coupling_eV": 1.76, "spin_orbit_coupling_included": true, "bare_ionisation_energy_eV": 5.74, "bare_electron_affinity_eV": 3.76}, "film": {"formula": "Ni3Si", "space_group": "Pm-3m", "lattice_lengths_A": [3.458, 3.458, 3.458], "face": "(110)", "cells_in_the_ending": 1, "outer_planes_before_relaxing": "Ni₂, NiSi at 1.2 Å, Ni₂ at 2.4 Å", "on_the_relaxed_bare_face": "each element's outermost atom lies at a depth of 0.0 Å for Ni and 1.1 Å for Si", "note": "The lattice lengths are the unstrained crystal's, and the bare levels the strained film's.", "bare_work_function_eV": 4.42}, "fit": "4 cells of Ni₃Si(110) on 3 of AlAs(110), with [001] along [1-1-2], in 68.1 Å² and 134 atoms; the film is strained by +0.4% and +0.4% in the plane and −0.1% along its normal", "values": {"electron_barrier_eV": 1.07, "hole_barrier_eV": 0.91, "work_of_separation_J_per_m2": 2.8, "shortest_distance_across_A": 2.25, "interface_dipole_eV": -0.41}, "standard_errors": {}, "definitions": {"electron_barrier_eV": "The substrate's conduction edge less the Fermi level.", "hole_barrier_eV": "The Fermi level less the substrate's valence edge.", "work_of_separation_J_per_m2": "The energy to part the interface into two relaxed slabs, with the film still strained.", "shortest_distance_across_A": "The shortest distance between an atom of the substrate and one of the film.", "interface_dipole_eV": "How far joining raises the film's levels against the substrate's, from where a common vacuum level puts them."}, "search": ["the learned potential PET-MAD, with D3's dispersion, relaxed 32 placings of 3 pairs of endings, and has a work of separation of 2.78 J/m² for this one", "AlAs ends, before relaxing and in one cell of its face, in AlAs, AlAs at 2.0 Å", "Ni₃Si ends, before relaxing and in one cell of its face, in Ni₂, NiSi at 1.2 Å, Ni₂ at 2.4 Å"], "other_endings": ["in the same DFT with Ni₃Si ending in Ni, NiSi at 1.2 Å, Ni₂ at 2.4 Å (the cut goes through a plane of Ni₂, and leaves it partly filled, with Ni), which ranks 0.74 J/m² behind: electron barrier 0.90 eV, hole barrier 1.08 eV, dipole −0.60 eV and work of separation 2.32 J/m², with a bare work function of 4.07 eV for Ni₃Si and Ni–As nearest across (its joined cell's furthest atom, of Ni, moved 2.29 Å; less sure, for a rearranged joined cell, a rearranged bare slab and the start of a reaction or of mixing)", "in the same DFT with Ni₃Si ending in NiSi, Ni₂ at 1.2 Å, NiSi at 2.4 Å, which ranks 1.22 J/m² behind: electron barrier 0.89 eV, hole barrier 1.09 eV, dipole +0.04 eV and work of separation 1.58 J/m², with a bare work function of 4.70 eV for Ni₃Si and Ni–Al nearest across (its joined cell's furthest atom, of Al, moved 0.83 Å)"], "bonding": "shortest distance across 2.25 Å (Ni–As, the film's atom first); contacts within 1.17 times their covalent radii and 0.7 Å of both atoms' shortest: Ni–As 13.2 per nm² at 2.25–2.44 Å, Ni–Al 16.1 per nm² at 2.32–2.69 Å, Si–Al 1.5 per nm² at 2.68 Å", "structure": {"cell_A": [[4.007, 5.667, 0.0], [-8.015, 5.667, 0.0], [0.0, 0.0, 43.2]], "symbols": "Al As Al As Al As Al As Al As Al As Al As Al As Al As Al As Al As Al As Al As Al As Al As Al As Al As Al As Al As Al As Al As Al As Al As Al As Al As Al As Al As Ni Si Ni Ni Ni Si Ni Ni Ni Si Ni Ni Ni Si Ni Ni Ni Si Ni Ni Ni Si Ni Ni Ni Si Ni Ni Ni Si Ni Ni Ni Si Ni Ni Ni Si Ni Ni Ni Si Ni Ni Ni Si Ni Ni Ni Si Ni Ni Ni Si Ni Ni Ni Si Ni Ni Ni Si Ni Ni Ni Si Ni Ni Ni Si Ni Ni Ni Si Ni Ni Ni Si Ni Ni", "substrate_atoms": 54, "positions_from_the_learned_potential_A": [[-4.01, 5.24, 7.91], [-2.01, 9.75, 7.23], [-2.0, 8.52, 9.35], [-4.01, 7.09, 9.47], [-4.01, 5.65, 11.47], [-2.0, 9.89, 11.43], [-2.0, 8.5, 13.45], [-4.01, 7.08, 13.45], [-4.01, 5.67, 15.45], [-6.01, 4.25, 15.45], [-2.0, 8.5, 17.46], [-4.01, 7.08, 17.46], [-4.01, 5.58, 19.35], [-2.02, 9.91, 19.44], [-1.99, 8.35, 21.33], [-4.05, 7.11, 21.19], [-4.51, 6.08, 23.29], [-2.1, 9.88, 23.16], [-4.01, 10.91, 7.91], [2.0, 4.08, 7.23], [2.0, 2.85, 9.35], [-0.0, 1.43, 9.47], [-4.01, 11.32, 11.47], [2.0, 4.22, 11.43], [2.0, 2.83, 13.45], [0.0, 1.42, 13.45], [0.0, 0.0, 15.45], [2.0, 4.25, 15.45], [2.0, 2.83, 17.46], [0.0, 1.42, 17.46], [0.04, 0.09, 19.54], [2.03, 4.36, 19.41], [2.07, 2.97, 21.36], [0.02, 1.6, 21.59], [-7.26, 6.56, 23.86], [2.51, 3.9, 23.66], [-0.0, 5.24, 7.91], [-2.01, 4.08, 7.23], [-2.0, 2.85, 9.35], [-0.0, 7.09, 9.47], [0.0, 5.65, 11.47], [-2.0, 4.22, 11.43], [-2.0, 2.83, 13.45], [-0.0, 7.08, 13.45], [-0.0, 5.67, 15.45], [-2.0, 4.25, 15.45], [-2.0, 2.83, 17.46], [0.0, 7.08, 17.46], [-0.03, 5.64, 19.46], [-2.02, 4.19, 19.51], [-2.15, 2.81, 21.56], [-0.03, 6.87, 21.57], [0.18, 5.86, 23.93], [-2.88, 4.01, 23.7], [-3.18, 3.85, 35.97], [-1.17, 2.44, 35.88], [0.82, 3.15, 34.88], [-1.17, 4.56, 34.87], [-1.17, 2.44, 33.57], [-3.17, 3.85, 33.62], [-1.18, 4.56, 32.4], [0.84, 3.14, 32.4], [-3.18, 3.85, 31.18], [-1.17, 2.44, 31.18], [0.83, 3.13, 29.97], [-1.16, 4.57, 29.99], [-1.2, 2.45, 28.77], [-3.18, 3.85, 28.81], [-1.18, 4.6, 27.59], [0.76, 3.09, 27.55], [-3.26, 3.95, 26.55], [-1.13, 2.36, 26.28], [0.83, 3.3, 25.1], [-1.26, 4.43, 25.2], [-7.18, 6.69, 35.97], [-5.18, 5.27, 35.88], [-3.19, 5.99, 34.88], [-5.17, 7.39, 34.87], [-5.18, 5.27, 33.57], [-7.18, 6.69, 33.62], [-5.18, 7.4, 32.4], [-3.17, 5.97, 32.4], [-7.18, 6.69, 31.18], [-5.18, 5.27, 31.18], [-3.17, 5.99, 29.97], [-5.2, 7.37, 29.96], [-5.13, 5.23, 28.7], [-7.18, 6.67, 28.73], [-5.22, 7.36, 27.53], [-3.09, 6.12, 27.55], [-7.23, 6.67, 26.2], [-5.18, 5.39, 26.27], [-3.18, 5.95, 25.15], [-5.18, 7.54, 25.03], [-1.17, 6.69, 35.97], [0.83, 5.27, 35.88], [2.82, 5.99, 34.88], [0.84, 7.39, 34.87], [0.83, 5.27, 33.57], [-1.17, 6.69, 33.62], [0.83, 7.4, 32.4], [2.84, 5.97, 32.4], [-1.17, 6.69, 31.18], [0.83, 5.27, 31.18], [2.84, 5.99, 29.98], [0.82, 7.39, 29.97], [0.86, 5.25, 28.78], [-1.15, 6.69, 28.75], [0.85, 7.38, 27.52], [2.87, 6.01, 27.55], [-1.06, 6.7, 26.14], [0.77, 5.26, 26.45], [2.51, 5.86, 25.06], [0.95, 7.79, 25.08], [-5.18, 9.52, 35.97], [-3.18, 8.11, 35.88], [-1.18, 8.82, 34.88], [-3.17, 10.22, 34.87], [-3.18, 8.1, 33.57], [-5.18, 9.52, 33.62], [-3.18, 10.23, 32.4], [-1.17, 8.81, 32.4], [-5.18, 9.52, 31.18], [-3.18, 8.1, 31.18], [-1.19, 8.81, 29.97], [-3.16, 10.26, 29.93], [-3.23, 8.16, 28.77], [-5.18, 9.52, 28.79], [-3.11, 10.23, 27.42], [-1.22, 8.7, 27.54], [-5.24, 9.52, 26.5], [-3.13, 8.07, 26.21], [-1.21, 9.04, 25.13], [-3.56, 9.99, 24.9]], "relaxed_positions_A": [[-4.01, 5.24, 7.91], [-2.01, 9.75, 7.23], [-2.0, 8.52, 9.35], [-4.01, 7.09, 9.47], [-4.01, 5.65, 11.47], [-2.0, 9.89, 11.43], [-2.0, 8.5, 13.45], [-4.01, 7.08, 13.45], [-4.01, 5.67, 15.45], [-6.01, 4.25, 15.45], [-2.0, 8.5, 17.46], [-4.01, 7.08, 17.46], [-4.02, 5.59, 19.36], [-2.03, 9.91, 19.44], [-1.99, 8.37, 21.33], [-4.06, 7.15, 21.18], [-4.51, 6.12, 23.28], [-2.08, 9.89, 23.2], [-4.01, 10.91, 7.91], [2.0, 4.08, 7.23], [2.0, 2.85, 9.35], [-0.0, 1.43, 9.47], [-4.01, 11.32, 11.47], [2.0, 4.22, 11.43], [2.0, 2.83, 13.45], [0.0, 1.42, 13.45], [0.0, 0.0, 15.45], [2.0, 4.25, 15.45], [2.0, 2.83, 17.46], [0.0, 1.42, 17.46], [0.03, 0.1, 19.55], [2.02, 4.37, 19.39], [2.04, 2.99, 21.36], [0.01, 1.6, 21.59], [-7.34, 6.6, 23.89], [2.5, 3.9, 23.68], [-0.0, 5.24, 7.91], [-2.01, 4.08, 7.23], [-2.0, 2.85, 9.35], [-0.0, 7.09, 9.47], [0.0, 5.65, 11.47], [-2.0, 4.22, 11.43], [-2.0, 2.83, 13.45], [0.0, 7.08, 13.45], [0.0, 5.67, 15.45], [-2.0, 4.25, 15.45], [-2.0, 2.83, 17.46], [0.0, 7.08, 17.46], [-0.05, 5.65, 19.47], [-2.03, 4.19, 19.5], [-2.17, 2.8, 21.55], [-0.05, 6.87, 21.6], [0.16, 5.89, 23.99], [-2.87, 4.04, 23.67], [-3.16, 3.83, 36.02], [-1.16, 2.42, 35.92], [0.84, 3.13, 34.92], [-1.15, 4.54, 34.92], [-1.16, 2.42, 33.61], [-3.16, 3.83, 33.67], [-1.16, 4.54, 32.45], [0.85, 3.12, 32.45], [-3.16, 3.83, 31.23], [-1.16, 2.42, 31.23], [0.85, 3.11, 30.01], [-1.15, 4.54, 30.03], [-1.18, 2.43, 28.8], [-3.16, 3.81, 28.87], [-1.17, 4.59, 27.62], [0.78, 3.07, 27.59], [-3.3, 3.96, 26.64], [-1.1, 2.33, 26.31], [0.84, 3.3, 25.14], [-1.3, 4.39, 25.23], [-7.17, 6.67, 36.02], [-5.16, 5.25, 35.92], [-3.17, 5.97, 34.92], [-5.16, 7.37, 34.92], [-5.16, 5.25, 33.61], [-7.16, 6.67, 33.67], [-5.17, 7.38, 32.45], [-3.15, 5.95, 32.45], [-7.17, 6.67, 31.23], [-5.16, 5.25, 31.23], [-3.15, 5.97, 29.99], [-5.19, 7.33, 30.0], [-5.08, 5.19, 28.7], [-7.16, 6.64, 28.77], [-5.21, 7.34, 27.55], [-3.06, 6.15, 27.56], [-7.21, 6.65, 26.22], [-5.17, 5.38, 26.3], [-3.2, 5.92, 25.18], [-5.17, 7.57, 25.04], [-1.16, 6.67, 36.02], [0.85, 5.25, 35.92], [2.84, 5.97, 34.92], [0.85, 7.37, 34.92], [0.85, 5.25, 33.61], [-1.15, 6.67, 33.67], [0.84, 7.38, 32.45], [2.86, 5.95, 32.45], [-1.16, 6.67, 31.23], [0.85, 5.25, 31.23], [2.85, 5.97, 30.02], [0.83, 7.37, 30.01], [0.87, 5.23, 28.82], [-1.12, 6.66, 28.8], [0.87, 7.36, 27.53], [2.89, 5.99, 27.58], [-1.02, 6.66, 26.11], [0.78, 5.22, 26.51], [2.5, 5.83, 25.11], [0.98, 7.87, 25.1], [-5.16, 9.5, 36.02], [-3.16, 8.09, 35.92], [-1.17, 8.8, 34.92], [-3.15, 10.2, 34.92], [-3.16, 8.08, 33.61], [-5.16, 9.5, 33.67], [-3.16, 10.21, 32.45], [-1.15, 8.79, 32.45], [-5.16, 9.5, 31.23], [-3.16, 8.08, 31.23], [-1.18, 8.8, 30.01], [-3.14, 10.26, 29.97], [-3.24, 8.16, 28.83], [-5.16, 9.51, 28.83], [-3.09, 10.21, 27.45], [-1.24, 8.63, 27.57], [-5.22, 9.5, 26.55], [-3.13, 8.05, 26.23], [-1.21, 9.03, 25.17], [-3.56, 9.98, 24.91]], "largest_force_eV_per_A": 0.017}, "notes_on_the_results": {"warnings": ["The joined cell has rearranged, moving an atom of Al in AlAs by 1.2 Å, and another search could end elsewhere."]}, "run_times": ["structure search with the learned potential PET-MAD and D3 (134 atoms): 323 s on 16 vCPUs (AMD EPYC).", "r²SCAN+rVV10 potentials and edges of a bulk crystal in our DFT code (2 atoms): 4 s on 16 vCPUs (AMD EPYC).", "HSE06 band edges of a bulk crystal in our DFT code (2 atoms): 6 s on 16 vCPUs (AMD EPYC).", "r²SCAN+rVV10 relaxation of a slab in our DFT code, 7 runs (54 to 134 atoms): 32 to 1,056 s each on 16 vCPUs (Intel Xeon).", "r²SCAN+rVV10 single point of a slab in our DFT code, 7 runs (54 to 134 atoms): 99 to 879 s each on 16 vCPUs (Intel Xeon)."]}